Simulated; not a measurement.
{"material": "Fd-3m ScNi₂(110) on Pm-3m SrTiO₃(110)", "family": "metals on semiconductors and insulators", "design": {"substrate": "SrTiO3", "film": "ScNi2", "fit": 1}, "method": "One abrupt interface between two stoichiometric slabs in vacuum, at 0 K, with the film strained to the substrate. Indices are on the axes of each space group's standard setting. Each crystal was relaxed beforehand in r²SCAN+rVV10 in VASP. The learned potential PET-MAD ranked its faces and endings, and with D3 chose the arrangement, and but for magnetic metals and some other magnets set the film's thinning and inner displacements and each slab's far face, which DFT holds as they are. r²SCAN+rVV10 in our DFT code (PAW, 480 eV, dipole correction) relaxed up to 6 Å on each side of the interface, and the same atoms of each slab alone, for up to three pairs of endings. The values are those of the pair with the highest work of separation less the cost of its two cuts, which is the potential's less what the bare slabs gain in DFT. Band edges are those of the unstrained bulk crystals in HSE06, plus any spin–orbit shift from r²SCAN in VASP, lined up by the atoms' potentials in each slab's middle, and followed to the interface along any field there.", "check_against_measurements": {"summary": "The barriers were compared with published measurements on 249 pairs, whatever face was measured and with a pair's two barriers related by its measured gap, and were 0.45 eV off for electrons and 0.53 for holes (root mean square), with the largest misses on wide gaps. Their differences between two substrates under one metal beat predicting none, though for electrons only narrowly without the gaps of over 5 eV, but those between two metals on one substrate didn't: they were 0.44 eV off against 0.38, though 70% of those measured at 0.2 eV or more had the right sign. The works were compared with those of 62 pairs, mostly from liquid drops on ceramics or glass and then raised by 28% (the median by which the solid metals' calculated surface energies exceed their liquids' measured surface tensions), and were 0.76 J/m² too high on average, most of all on nitrides, SiC and diamond, and their differences were worse than predicting none (1.04 against 0.54 J/m²). The dipole is unchecked. Where two metals' barriers were calculated to differ by 0.65 eV or more, the measured difference was typically a third of that, so a ranking of metals is the calculation's, and may not hold in real contacts. The 25 electron barriers that were calculated at 0.6 eV or less, with 1.5 eV or more for holes, were 0.5 eV too low on average. About a fifth of the library was added after this comparison: most of its magnets, ordered alloys and semimetals, every crystal of over 24 atoms, and those with Pr, Nd or a noble gas. Eleven electron barriers with those metals, seven of them Cr's, were then 0.77 eV off, or 0.43 without Cr on BN, which was 2.2 eV too low. Three more were stopped unfinished.", "properties": {"electron barrier": {"bar": "missed, with an error in a change of substrate of 0.63 eV, against a bar of 0.40 and 1.31 for predicting no change", "least_change_taken_as_resolved": "0.65 eV"}, "hole barrier": {"bar": "missed, with an error in a change of substrate of 0.80 eV, against a bar of 0.40 and 1.71 for predicting no change", "least_change_taken_as_resolved": "0.8 eV"}}, "failed": {"a barrier's change between two metals on one substrate": "an error of 0.44 eV, against a bar of 0.40 and 0.38 for predicting no change", "work of separation": "an error in a change of 1.04 J/m², against a bar of 0.45 and 0.54 for predicting no change"}}, "known_limit": "Against measurements of liquid metals on crystals with a gap, this method's works of separation did worse than predicting no change. They are those of ideal, clean faces, and can be many times the measured ones, above all on diamond, SiC and nitrides.", "warnings": ["Nothing tests how far the two crystals would react in time, or whether this interface could be grown. Other faces, endings or oxygen contents can give very different values."], "caution": "Some of these results are doubtful; see the notes after them.", "substrate": {"formula": "SrTiO3", "space_group": "Pm-3m", "lattice_lengths_A": [3.902, 3.902, 3.902], "face": "(110)", "cells_in_the_ending": 1, "outer_planes_before_relaxing": "O, SrTiO at 1.4 Å, O₂ at 2.8 Å (the cut goes through a plane of O₂, and leaves it partly filled, with O)", "on_the_relaxed_bare_face": "each element's outermost atom lies at a depth of 0.0 Å for O, 1.0 Å for Ti and 1.0 Å for Sr", "hse06_gap_eV": 3.34, "r2scan_rvv10_gap_without_spin_orbit_coupling_eV": 2.27, "spin_orbit_coupling_included": true, "bare_ionisation_energy_eV": 7.16, "bare_electron_affinity_eV": 3.82}, "film": {"formula": "ScNi2", "space_group": "Fd-3m", "lattice_lengths_A": [6.838, 6.838, 6.838], "face": "(110)", "cells_in_the_ending": 1, "outer_planes_before_relaxing": "Ni, Sc₂Ni₂ at 1.2 Å, Ni₂ at 2.4 Å (the cut goes through a plane of Ni₂, and leaves it partly filled, with Ni)", "on_the_relaxed_bare_face": "each element's outermost atom lies at a depth of 0.0 Å for Ni and 0.9 Å for Sc", "note": "The lattice lengths are the unstrained crystal's, and the bare levels the strained film's.", "bare_work_function_eV": 4.07}, "fit": "2 cells of ScNi₂(110) on 3 of SrTiO₃(110), with [001] along [1-11], in 64.6 Å² and 165 atoms; the film is strained by −1.2% and −1.2% in the plane and +1.1% along its normal", "values": {"electron_barrier_eV": 0.09, "hole_barrier_eV": 3.24, "work_of_separation_J_per_m2": 1.85, "shortest_distance_across_A": 1.94, "interface_dipole_eV": 0.16}, "standard_errors": {"work_of_separation_J_per_m2": 0.02, "electron_barrier_eV": 0.2, "hole_barrier_eV": 0.2, "interface_dipole_eV": 0.22, "shortest_distance_across_A": 0.03}, "definitions": {"electron_barrier_eV": "The substrate's conduction edge less the Fermi level.", "hole_barrier_eV": "The Fermi level less the substrate's valence edge.", "work_of_separation_J_per_m2": "The energy to part the interface into two relaxed slabs, with the film still strained.", "shortest_distance_across_A": "The shortest distance between an atom of the substrate and one of the film.", "interface_dipole_eV": "How far joining raises the film's levels against the substrate's, from where a common vacuum level puts them.", "standard_errors": "Rough allowances for tied endings, a field in a slab, charge in r²SCAN's bands or a semimetal's gap on the k-mesh. They aren't statistical, and leave out the method's own error."}, "search": ["the learned potential PET-MAD, with D3's dispersion, relaxed 32 placings of 3 pairs of endings, and has a work of separation of 2.10 J/m² for this one", "SrTiO₃ ends, before relaxing and in one cell of its face, in O, SrTiO at 1.4 Å, O₂ at 2.8 Å (the cut goes through a plane of O₂, and leaves it partly filled, with O)", "ScNi₂ ends, before relaxing and in one cell of its face, in Ni, Sc₂Ni₂ at 1.2 Å, Ni₂ at 2.4 Å (the cut goes through a plane of Ni₂, and leaves it partly filled, with Ni)"], "other_endings": ["in the same DFT with ScNi₂ ending in Ni₂, Sc₂Ni₂ at 1.2 Å, Ni₂ at 2.4 Å, which ranks 0.06 J/m² behind: electron barrier 0.11 eV, hole barrier 3.23 eV, dipole +0.33 eV and work of separation 1.81 J/m², with a bare work function of 4.26 eV for ScNi₂ and Ni–O nearest across (its joined cell's furthest atom, of O, moved 0.60 Å; less sure, for charge in r²SCAN's own bands)", "in the same DFT with ScNi₂ ending in Sc₂Ni₂, Ni₂ at 1.2 Å, Sc₂Ni₂ at 2.4 Å, which ranks 0.07 J/m² behind: electron barrier 0.08 eV, hole barrier 3.26 eV, dipole −0.26 eV and work of separation 1.80 J/m², with a bare work function of 3.64 eV for ScNi₂ and Ni–O nearest across (its joined cell's furthest atom, of O, moved 1.07 Å; less sure, for charge in r²SCAN's own bands)", "another pair of endings ties with the first, in this ranking or in the potential's alone, so its values could have come first"], "bonding": "shortest distance across 1.94 Å (Ni–O, the film's atom first); contacts within 1.17 times their covalent radii and 0.7 Å of both atoms' shortest: Ni–O 4.6 per nm² at 1.94–1.99 Å, Sc–O 9.3 per nm² at 2.04–2.32 Å, Ni–Ti 1.5 per nm² at 2.38 Å, Ni–Sr 1.5 per nm² at 3.34 Å", "structure": {"cell_A": [[3.902, 5.518, 0.0], [-7.804, 5.518, 0.0], [0.0, 0.0, 44.8]], "symbols": "O Sr Ti O O O Sr Ti O O O Sr Ti O O O Sr Ti O O O Sr Ti O O O Sr Ti O O O Sr Ti O O O Sr Ti O O O Sr Ti O O O Sr Ti O O O Sr Ti O O O Sr Ti O O O Sr Ti O O O Sr Ti O O O Sr Ti O O O Sr Ti O O O Sr Ti O O O Sr Ti O O O Sr Ti O O O Sr Ti O O O Sr Ti O O Ni Sc Sc Ni Ni Ni Ni Sc Sc Ni Ni Ni Ni Sc Sc Ni Ni Ni Ni Sc Sc Ni Ni Ni Ni Sc Sc Ni Ni Ni Ni Sc Sc Ni Ni Ni Ni Sc Sc Ni Ni Ni Ni Sc Sc Ni Ni Ni Ni Sc Sc Ni Ni Ni Ni Sc Sc Ni Ni Ni", "substrate_atoms": 105, "positions_from_the_learned_potential_A": [[-5.85, 4.44, 6.74], [-3.9, 5.59, 7.82], [-1.95, 8.55, 7.77], [-3.9, 8.12, 7.64], [-1.95, 6.72, 9.06], [-1.95, 9.48, 9.32], [-3.9, 8.31, 10.59], [-1.95, 5.58, 10.54], [-3.9, 5.5, 10.55], [-5.85, 4.14, 11.94], [-1.95, 6.9, 11.94], [-3.9, 5.52, 13.32], [-1.95, 8.28, 13.32], [-3.9, 8.28, 13.32], [-1.95, 6.9, 14.7], [-5.85, 4.14, 14.7], [-3.9, 8.28, 16.08], [-1.95, 5.52, 16.08], [-3.9, 5.52, 16.08], [-5.85, 4.14, 17.45], [-1.95, 6.9, 17.45], [-3.9, 5.52, 18.83], [-1.95, 8.28, 18.83], [-3.9, 8.28, 18.83], [-1.93, 6.92, 20.27], [-5.85, 4.16, 20.24], [-3.91, 8.29, 21.54], [-1.95, 5.51, 21.56], [-3.9, 5.57, 21.63], [-1.9, 9.57, 22.98], [-1.84, 6.81, 23.06], [-3.96, 5.5, 24.27], [-1.91, 8.2, 24.33], [-3.88, 8.08, 24.49], [-2.15, 9.58, 25.76], [1.95, 4.44, 6.74], [0.0, 0.07, 7.82], [1.95, 3.03, 7.77], [0.0, 2.6, 7.64], [-5.85, 6.72, 9.06], [1.95, 3.96, 9.32], [0.0, 2.79, 10.59], [-5.85, 5.58, 10.54], [-3.9, 11.02, 10.55], [1.95, 4.14, 11.94], [-5.85, 6.9, 11.94], [0.0, 0.0, 13.32], [1.95, 2.76, 13.32], [0.0, 2.76, 13.32], [-5.85, 6.9, 14.7], [1.95, 4.14, 14.7], [0.0, 2.76, 16.08], [-5.85, 5.52, 16.08], [0.0, 0.0, 16.08], [1.95, 4.14, 17.45], [-5.85, 6.9, 17.45], [0.0, 0.0, 18.83], [1.95, 2.76, 18.83], [0.0, 2.76, 18.83], [-5.86, 6.92, 20.3], [1.98, 4.13, 20.27], [-0.02, 2.75, 21.57], [-5.85, 5.5, 21.59], [-3.9, 11.03, 21.66], [2.0, 4.09, 23.09], [-5.87, 6.76, 23.19], [3.88, 5.5, 24.2], [1.89, 2.75, 24.37], [-0.04, 2.67, 24.37], [1.95, 5.94, 25.99], [-1.95, 4.44, 6.74], [0.0, 5.59, 7.82], [-1.95, 3.03, 7.77], [0.0, 8.12, 7.64], [1.95, 6.72, 9.06], [-1.95, 3.96, 9.32], [-3.9, 2.79, 10.59], [1.95, 5.58, 10.54], [0.0, 5.5, 10.55], [-1.95, 4.14, 11.94], [-1.95, 1.38, 11.94], [0.0, 5.52, 13.32], [-1.95, 2.76, 13.32], [-3.9, 2.76, 13.32], [-1.95, 1.38, 14.7], [-1.95, 4.14, 14.7], [-3.9, 2.76, 16.08], [1.95, 5.52, 16.08], [0.0, 5.52, 16.08], [-1.95, 4.14, 17.45], [-1.95, 1.38, 17.45], [0.0, 5.52, 18.83], [-1.95, 2.76, 18.83], [-3.9, 2.76, 18.83], [-1.95, 1.39, 20.27], [-1.98, 4.15, 20.22], [-3.89, 2.75, 21.52], [1.95, 5.57, 21.59], [0.0, 5.43, 21.6], [-2.03, 4.04, 22.92], [1.88, 6.87, 23.05], [0.09, 5.53, 24.18], [-1.93, 2.98, 24.43], [-3.86, 2.81, 24.78], [-1.88, 4.58, 25.45], [-1.88, 6.73, 38.06], [-4.36, 3.24, 37.13], [0.39, 5.81, 37.15], [-1.96, 4.54, 36.91], [-3.93, 5.93, 36.91], [-2.03, 2.39, 35.98], [-1.97, 6.62, 35.79], [-0.5, 4.55, 34.62], [-3.45, 4.53, 34.64], [-1.97, 8.69, 34.66], [-0.02, 7.31, 34.66], [-1.96, 6.63, 33.4], [-1.97, 2.48, 33.46], [-4.41, 3.17, 32.23], [0.46, 5.92, 32.23], [-1.97, 4.55, 32.23], [-3.92, 5.92, 32.23], [-1.99, 2.45, 31.06], [-2.01, 6.63, 30.99], [-0.55, 4.56, 29.81], [-3.49, 4.49, 29.72], [-1.95, 8.73, 29.73], [-0.04, 7.3, 29.83], [-1.96, 6.65, 28.57], [-1.98, 2.44, 28.66], [-4.57, 3.35, 26.97], [0.47, 6.05, 27.46], [-2.07, 4.34, 27.39], [-3.95, 5.93, 27.53], [-1.87, 6.37, 26.29], [2.02, 3.97, 38.06], [-0.45, 0.48, 37.13], [-3.51, 8.57, 37.15], [-5.87, 7.3, 36.91], [-0.02, 3.17, 36.91], [-5.93, 5.15, 35.98], [1.93, 3.86, 35.79], [-4.41, 7.31, 34.62], [0.46, 1.77, 34.64], [1.93, 5.93, 34.66], [-3.92, 10.07, 34.66], [1.94, 3.87, 33.4], [-5.87, 5.24, 33.46], [-0.5, 0.41, 32.23], [-3.44, 8.68, 32.23], [-5.87, 7.3, 32.23], [-0.02, 3.16, 32.23], [-5.87, 5.22, 31.05], [1.95, 3.86, 31.04], [-4.32, 7.4, 29.68], [0.5, 1.82, 29.85], [1.92, 5.9, 29.81], [-3.9, 10.1, 29.81], [1.97, 3.82, 28.66], [-5.89, 5.37, 28.65], [-0.48, 0.52, 27.46], [-3.64, 8.37, 26.63], [-5.91, 7.33, 27.3], [-0.02, 3.19, 27.59], [1.89, 4.03, 26.35]], "relaxed_positions_A": [[-5.85, 4.44, 6.74], [-3.9, 5.59, 7.82], [-1.95, 8.55, 7.77], [-3.9, 8.12, 7.64], [-1.95, 6.72, 9.06], [-1.95, 9.48, 9.32], [-3.9, 8.31, 10.59], [-1.95, 5.58, 10.54], [-3.9, 5.5, 10.55], [-5.85, 4.14, 11.94], [-1.95, 6.9, 11.94], [-3.9, 5.52, 13.32], [-1.95, 8.28, 13.32], [-3.9, 8.28, 13.32], [-1.95, 6.9, 14.7], [-5.85, 4.14, 14.7], [-3.9, 8.28, 16.08], [-1.95, 5.52, 16.08], [-3.9, 5.52, 16.08], [-5.85, 4.14, 17.45], [-1.95, 6.9, 17.45], [-3.9, 5.52, 18.83], [-1.95, 8.28, 18.83], [-3.9, 8.28, 18.83], [-1.93, 6.93, 20.28], [-5.85, 4.16, 20.24], [-3.91, 8.29, 21.53], [-1.95, 5.52, 21.55], [-3.9, 5.58, 21.63], [-1.91, 9.56, 22.98], [-1.83, 6.8, 23.09], [-3.94, 5.48, 24.24], [-1.92, 8.22, 24.31], [-3.89, 8.07, 24.49], [-2.19, 9.56, 25.79], [1.95, 4.44, 6.74], [0.0, 0.07, 7.82], [1.95, 3.03, 7.77], [0.0, 2.6, 7.64], [-5.85, 6.72, 9.06], [1.95, 3.96, 9.32], [0.0, 2.79, 10.59], [-5.85, 5.58, 10.54], [-3.9, 11.02, 10.55], [1.95, 4.14, 11.94], [-5.85, 6.9, 11.94], [0.0, 0.0, 13.32], [1.95, 2.76, 13.32], [0.0, 2.76, 13.32], [-5.85, 6.9, 14.7], [1.95, 4.14, 14.7], [0.0, 2.76, 16.08], [-5.85, 5.52, 16.08], [0.0, 0.0, 16.08], [1.95, 4.14, 17.45], [-5.85, 6.9, 17.45], [0.0, 0.0, 18.83], [1.95, 2.76, 18.83], [0.0, 2.76, 18.83], [-5.87, 6.94, 20.31], [1.98, 4.14, 20.27], [-0.03, 2.76, 21.56], [-5.85, 5.52, 21.57], [-3.9, 11.04, 21.66], [2.02, 4.09, 23.1], [-5.87, 6.74, 23.2], [3.87, 5.51, 24.21], [1.89, 2.74, 24.35], [-0.03, 2.71, 24.36], [1.94, 5.9, 26.04], [-1.95, 4.44, 6.74], [0.0, 5.59, 7.82], [-1.95, 3.03, 7.77], [0.0, 8.12, 7.64], [1.95, 6.72, 9.06], [-1.95, 3.96, 9.32], [-3.9, 2.79, 10.59], [1.95, 5.58, 10.54], [0.0, 5.5, 10.55], [-1.95, 4.14, 11.94], [-1.95, 1.38, 11.94], [0.0, 5.52, 13.32], [-1.95, 2.76, 13.32], [-3.9, 2.76, 13.32], [-1.95, 1.38, 14.7], [-1.95, 4.14, 14.7], [-3.9, 2.76, 16.08], [1.95, 5.52, 16.08], [0.0, 5.52, 16.08], [-1.95, 4.14, 17.45], [-1.95, 1.38, 17.45], [0.0, 5.52, 18.83], [-1.95, 2.76, 18.83], [-3.9, 2.76, 18.83], [-1.95, 1.4, 20.28], [-1.97, 4.16, 20.21], [-3.89, 2.75, 21.52], [1.95, 5.56, 21.59], [0.01, 5.44, 21.61], [-2.05, 4.04, 22.92], [1.88, 6.88, 23.1], [0.09, 5.53, 24.19], [-1.93, 2.98, 24.41], [-3.89, 2.83, 24.8], [-1.85, 4.58, 25.46], [-1.88, 6.7, 38.11], [-4.35, 3.2, 37.18], [0.39, 5.77, 37.2], [-1.96, 4.5, 36.96], [-3.92, 5.89, 36.96], [-2.03, 2.35, 36.03], [-1.96, 6.58, 35.84], [-0.5, 4.51, 34.67], [-3.44, 4.49, 34.69], [-1.97, 8.65, 34.71], [-0.01, 7.27, 34.71], [-1.96, 6.6, 33.45], [-1.97, 2.44, 33.51], [-4.4, 3.14, 32.28], [0.46, 5.88, 32.28], [-1.96, 4.51, 32.28], [-3.92, 5.88, 32.28], [-1.99, 2.41, 31.1], [-2.0, 6.59, 31.03], [-0.55, 4.53, 29.87], [-3.5, 4.44, 29.76], [-1.95, 8.68, 29.75], [-0.04, 7.26, 29.87], [-1.96, 6.59, 28.61], [-1.98, 2.42, 28.7], [-4.58, 3.34, 26.96], [0.48, 6.05, 27.51], [-2.04, 4.34, 27.43], [-3.96, 5.89, 27.56], [-1.89, 6.36, 26.32], [2.03, 3.94, 38.11], [-0.45, 0.44, 37.18], [-3.51, 8.53, 37.2], [-5.86, 7.26, 36.96], [-0.02, 3.13, 36.96], [-5.93, 5.11, 36.03], [1.94, 3.82, 35.84], [-4.4, 7.27, 34.67], [0.46, 1.73, 34.69], [1.94, 5.89, 34.71], [-3.92, 10.03, 34.71], [1.95, 3.84, 33.45], [-5.87, 5.2, 33.51], [-0.5, 0.38, 32.28], [-3.44, 8.64, 32.28], [-5.87, 7.27, 32.28], [-0.02, 3.12, 32.28], [-5.87, 5.17, 31.09], [1.96, 3.84, 31.08], [-4.31, 7.36, 29.73], [0.5, 1.78, 29.91], [1.93, 5.88, 29.85], [-3.9, 10.05, 29.84], [1.95, 3.77, 28.7], [-5.89, 5.33, 28.7], [-0.48, 0.46, 27.51], [-3.65, 8.33, 26.62], [-5.9, 7.28, 27.34], [-0.02, 3.14, 27.63], [1.88, 3.98, 26.38]], "largest_force_eV_per_A": 0.024}, "notes_on_the_results": {"warnings": ["SrTiO₃'s bare levels, and so the dipole, are those of its partly filled plane, and may be far from a real surface's. So may the line-up, where the crystals hardly bond.", "The Fermi level has reached r²SCAN's own conduction band, whose carriers hold it back, so the barriers are less sure. The edges are read just behind the relaxed atoms.", "The joined cell has rearranged, moving an atom of O in SrTiO₃ by 1.8 Å, and another search could end elsewhere.", "The crystals have begun to react or mix, and the values include that. These atoms have lost at least half of their shortest bonds to their own crystal, and are bonded to the other: 1 O of SrTiO₃ (from Ti to Ni)."]}, "run_times": ["structure search with the learned potential PET-MAD and D3 (165 atoms): 317 s on 16 vCPUs (AMD EPYC).", "r²SCAN+rVV10 potentials and edges of a bulk crystal in our DFT code (5 atoms): 4 s on 16 vCPUs (AMD EPYC).", "HSE06 band edges of a bulk crystal in our DFT code (5 atoms): 5 s on 16 vCPUs (Intel Xeon).", "r²SCAN+rVV10 relaxation of a slab in our DFT code, 7 runs (60 to 165 atoms): 44 to 704 s each on 16 vCPUs (Intel Xeon).", "r²SCAN+rVV10 single point of a slab in our DFT code, 3 runs (165 atoms): 315 to 347 s each on 60 vCPUs (AMD EPYC, Intel Xeon).", "r²SCAN+rVV10 single point of a slab in our DFT code, 4 runs (60 to 105 atoms): 83 to 259 s each on 16 vCPUs (Intel Xeon)."]}